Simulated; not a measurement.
{"formula": "Y4MnOSe6", "space_group": "P6_3mc", "property": "pair of antisites", "of": {"defect": "Mn and Y on each other's sites", "charge": 0}, "method": {"name": "r²SCAN supercell, relaxed in a fixed cell", "program": "dft", "known_error": "It wasn't checked against measurement; in our tests larger cells changed it by up to 0.52 eV, and may change it by more where the two atoms aren't neighbours or leave their sites."}, "notes": ["Two nearby atoms of unlike elements, from among Mn and Y, were exchanged in an antiferromagnetic supercell of 96 atoms that repeats every 11.6 Å, and all atoms were relaxed in the fixed cell.", "Only the neutral defect was calculated, though in a crystal with a gap a charged one may cost less.", "An element's sites are numbered in the order in which the structure lists them.", "The remaining notes are on the crystal's structure and ground state.", "r²SCAN can choose the wrong magnetic order, or give one to a crystal that really has none."], "caution": "The crystal's structure or ground state is in some doubt; see the notes after the results.", "values": {"energy_to_exchange_two_nearby_atoms_eV": 1.41}, "structure": {"cell": {"a": 9.405, "c": 6.833}, "sites": [["Y", "2b", "1/3", "2/3", 0], ["Y", "6c", 0.2026, 0.7974, 0.4498], ["Mn", "2a", 0, 0, 0.2888], ["O", "2b", "1/3", "2/3", 0.3309], ["Se", "6c", 0.1291, 0.8709, 0.0579], ["Se", "6c", 0.4664, 0.5336, 0.7351]], "relaxed_in": "r²SCAN", "starting_structure": "a guess, made by putting other elements into another crystal's structure, and relaxing or resizing it with learned potentials"}, "ground_state": {"method": "r²SCAN", "program": "dft", "energy_above_hull_meV_per_atom": 62, "magnetic_order": "antiferromagnetic"}, "notes_on_the_results": {"notes": ["The cheapest pair is Mn–Y1 (5.78 Å), whose exchange takes 1.41 eV.", "The mean distance to the atoms that were nearest to each site goes from 2.71 to 2.78 Å with Y on Mn's site (6 Se) and from 2.26 to 2.21 Å with Mn on Y1's site (1 O).", "The exchanged atoms' moments: Mn +4.1 μB, against +4.3 on its own site. Each is counted in a sphere whose size follows the atom's shortest bond, so part of a change can come from that. The crystal's gap in r²SCAN is 1.97 eV, and the swap leaves no level deep in it, and no free electrons or holes. Its empty levels lie down to about 0.2 eV under the conduction band.", "A learned potential (PET-OMat) gave DFT its first guesses, and found no other low minimum by pushing the atoms around this pair, leaving aside any in which it goes back. Also relaxed: Mn–Y1 (5.62 Å), at the same energy; Mn–Y2 (3.48 Å), 0.03 eV higher; another Mn–Y2 (3.48 Å), 0.07 eV higher.", "The remaining notes are on the crystal's structure and ground state.", "Without a U, the gap in r²SCAN of a compound with moments on an open d shell can be several times too narrow."]}, "run_times": {"this_property": ["The learned potential PET-OMat, relaxations of a supercell with an antisite pair (96 atoms, 4 defect positions): 74 s on 16 vCPUs (AMD EPYC).", "r²SCAN relaxation in a fixed cell, 5 runs (96 atoms, 4 k-points, spin-polarised): from 2.0 min (6 steps) to 3.3 min (7 steps) on 16 vCPUs (AMD EPYC), summing to 12 min.", "r²SCAN single point, 10 runs (spin-polarised): from 18 s (48 atoms, 8 k-points) to 2.4 min (96 atoms, 8 k-points) on 16 vCPUs (AMD EPYC), summing to 16 min.", "Together these used 7.9 vCPU-hours.", "Its runs, timed or not, include those on the perfect crystal."]}}